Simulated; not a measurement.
{"title": "H dissolved in Ru, between its sites and at its vacancies", "series": ["H in elemental metals, at vacancies", "H in elemental metals, between the sites", "Light impurities in Ru, at vacancies", "Light impurities in Ru, between the sites"], "method": "Plane-wave PAW DFT in VASP 6.6.1, in a neutral periodic cell of the ideal crystal, of fixed size, with no spin–orbit coupling. The supercells have no spin, though PBEsol tested the guest's main structures for a moment. The learned potentials PET-OMat-S 1.0 and PET-MAD-S 1.6 proposed structures and shaped the optimiser's steps, and give none of the values. r²SCAN relaxed them with quicker settings: a coarse 3×3×2 k-mesh, a smearing of 0.2 eV, a cutoff of 400 eV, and softer PAW datasets, some with fewer semicore shells. Those also gave the guest's force constants, by central differences with the host held still. Its final energies are single points at 500 eV, with the recommended or harder datasets, on a 6×6×5 mesh in the coarse mesh's density (Harris's energy), extrapolated from a smearing of 0.1 eV to none. For those each structure was given any symmetry that it had within 0.1 Å, and stretched to those datasets' lattice, which was relaxed at 800 eV. r²SCAN+rVV10, PBEsol and RPBE gave single points at those structures on the coarse mesh, stretched to each one's own lattice (for r²SCAN+rVV10 only to first order, by the pressure), and take r²SCAN's correction for the mesh and its force constants. Each relaxed its own gases and elements.", "search": "Each potential relaxed the guest from starts all over the crystal and within 2.8 Å of each vacancy, and shook the lowest forms. r²SCAN screened the unlike low ones by single points, and relaxed the likeliest. A lower form can be missed, and the guest meets no other defect or guest. Twenty random cases were searched again, harder and from another seed but with the same potentials. They gave no lower interstitial, and one trap that was 0.04 eV lower. ", "definitions": "A solution energy is that of putting one guest atom in the crystal, in the lowest form found, and is positive where that costs energy. It's static unless it has the zero-point energies, of the guest and the gas alone. At a vacancy the guest may take the empty site or lie beside it, and the removed atom joins the host. A binding energy is that gained when an interstitial guest meets a vacancy that is already there. A solubility is the guests per host atom in equilibrium with 1 bar of each named gas, for an ideal gas and guests that don't meet. Above about −2 it only says how far the guest's activity must fall for the solution to be dilute, and any compound that the guest forms with the host would cap it. Values at a temperature count the guest's own harmonic vibrations and its equivalent places, but not the host's vibrations, expansion, melting or changes of phase, which can be worth a decade or two. A relaxation volume is the defect's swelling of the crystal at a fixed shape: the rise in the cell's pressure times its volume, over the bulk modulus for an even scaling of the perfect crystal. A free crystal's can differ much where the crystal is anisotropic or its atoms shift under pressure, and a small one even in sign. The strain energy is roughly what the even swelling would release, and hasn't been taken off.", "known_errors": "The main method was set against measurements of hydrogen in metals: 12 heats of solution were off by 24% on average (0.11 eV, at worst 0.29, and 4 too high), and their changes between hosts by 29%, with the right sign in 52 of the 53 large ones; 4 solubilities were off by 0.6 decades on average (at worst 0.8, and 1 too high); 6 vacancies' binding or dissociation energies were off by 10% on average (0.07 eV, at worst 0.13, and 4 too high), and their changes between hosts by 17%, with the right sign in 13 of the 13 large ones. That met our marks for the heats of solution, solubilities and vacancies' binding or dissociation energies. Any other quantity here is unchecked. In tests, a still finer mesh moved solution and binding energies by up to 0.07 eV (6%) in eight cases, harder datasets at 600 eV by up to 0.04 eV (1%) in six, and a self-consistent density moved five solution energies by up to 0.03 eV (1%). Seventeen metals' vacancies were within 3% of a second program's. The fine mesh's own correction can be 0.6 eV (20 to 60%), so the other methods, which borrow it, aren't wholly independent. The cell's size wasn't tested. Relaxation volumes come from the coarse mesh, and were up to 12% off for five interstitials, and probably about 20% for copper's vacancy, though one doubtful test gave 50%.", "host": {"name": "Ru", "structure": "hexagonal close-packed", "space_group": "P6_3/mmc (194)", "r²SCAN lattice constants, Å": [2.708, 2.708, 4.268], "r²SCAN bulk modulus, under a uniform stretch with no relaxation, GPa": 339, "supercell": "96 sites, about 11 Å or more from their images"}, "forms": {"as an interstitial": {"solution energy, eV": {"from H₂ gas": {"static": {"r²SCAN": 0.3, "r²SCAN+rVV10": 0.27, "PBEsol": 0.1, "RPBE": 0.4}, "with zero-point energies": {"r²SCAN": 0.34, "r²SCAN+rVV10": 0.31, "PBEsol": 0.15, "RPBE": 0.45}}}, "agreement": "r²SCAN, r²SCAN+rVV10, PBEsol and RPBE put the static solution energy from H₂ gas from 0.10 to 0.40 eV, a spread of 100% of r²SCAN's value.", "log₁₀ of the solubility in this form": {"under H₂": {"100 °C": {"r²SCAN": -7.4, "r²SCAN+rVV10": -7.0, "PBEsol": -4.8, "RPBE": -8.8}, "400 °C": {"r²SCAN": -5.7, "r²SCAN+rVV10": -5.4, "PBEsol": -4.2, "RPBE": -6.4}, "800 °C": {"r²SCAN": -4.8, "r²SCAN+rVV10": -4.7, "PBEsol": -3.9, "RPBE": -5.3}}}, "r²SCAN's lowest form": {"form": "The guest lies 1.89 Å from the nearest site, which is one of Ru.", "guest's nearest atoms' distances, Å": {"Ru": [1.93, 1.93, 1.93, 1.93, 1.93, 1.93]}, "guest's Bader charge, e": -0.2, "guest's Bader volume, Å³": 2.4, "quanta of the guest's vibrations, meV": [111, 124, 124], "relaxation volume, Å³": 2.2, "strain energy of the fixed cell, eV": 0.0, "atoms around the guest (x y z from it, Å)": "Ru 0.00 1.60 -1.09; Ru -1.38 -0.80 -1.09; Ru 1.38 -0.80 -1.09; Ru -1.38 0.80 1.09; Ru 1.38 0.80 1.09; Ru 0.00 -1.60 1.09; Ru -2.71 1.57 -1.07; Ru 2.71 1.57 -1.07; Ru 0.00 -3.13 -1.07; Ru 0.00 3.13 1.07; Ru 2.71 -1.57 1.07; Ru -2.71 -1.57 1.07"}}, "at a vacancy": {"lone vacancy's formation energy, eV": {"r²SCAN": 2.8, "r²SCAN+rVV10": 2.97, "PBEsol": 3.03, "RPBE": 2.64}, "solution energy, with the making of the vacancy, eV": {"from H₂ gas": {"static": {"r²SCAN": 2.6, "r²SCAN+rVV10": 2.72, "PBEsol": 2.63, "RPBE": 2.59}, "with zero-point energies": {"r²SCAN": 2.64, "r²SCAN+rVV10": 2.76, "PBEsol": 2.68, "RPBE": 2.63}}}, "binding energy, eV": {"static": {"r²SCAN": 0.5, "r²SCAN+rVV10": 0.52, "PBEsol": 0.5, "RPBE": 0.44}, "with zero-point energies": {"r²SCAN": 0.5, "r²SCAN+rVV10": 0.52, "PBEsol": 0.51, "RPBE": 0.45}}, "agreement": "r²SCAN, r²SCAN+rVV10, PBEsol and RPBE put the static binding energy from 0.44 to 0.52 eV, a spread of 16% of r²SCAN's value.", "log₁₀ of the vacancies per host atom that would trap half of the guests": {"100 °C": {"r²SCAN": -7.1, "r²SCAN+rVV10": -7.4, "PBEsol": -7.2, "RPBE": -6.4}, "400 °C": {"r²SCAN": -4.1, "r²SCAN+rVV10": -4.2, "PBEsol": -4.1, "RPBE": -3.7}, "800 °C": {"r²SCAN": -2.7, "r²SCAN+rVV10": -2.8, "PBEsol": -2.7, "RPBE": -2.5}}, "log₁₀ of the solubility in this form, with vacancies in equilibrium": {"under H₂": {"100 °C": {"r²SCAN": -38.1, "r²SCAN+rVV10": -39.7, "PBEsol": -38.6, "RPBE": -38.1}, "400 °C": {"r²SCAN": -22.5, "r²SCAN+rVV10": -23.4, "PBEsol": -22.8, "RPBE": -22.5}, "800 °C": {"r²SCAN": -15.3, "r²SCAN+rVV10": -15.8, "PBEsol": -15.4, "RPBE": -15.2}}}, "in r²SCAN": {"form": "The guest lies 1.15 Å from the nearest site, which is one of Ru. Site with no atom of its own within 0.7 Å: Ru (1.2 Å from the guest).", "guest's nearest atoms' distances, Å": {"Ru": [1.85, 1.85, 1.85]}, "guest's Bader charge, e": -0.16, "guest's Bader volume, Å³": 4.0, "quanta of the guest's vibrations, meV": [102, 102, 144], "relaxation volume, Å³": -2.7, "strain energy of the fixed cell, eV": 0.01, "atoms around the guest (x y z from it, Å)": "Ru 1.36 -0.79 -0.97; Ru -1.36 -0.79 -0.97; Ru 0.00 1.57 -0.97; Ru 2.71 0.00 1.16; Ru -2.71 0.00 1.16; Ru -1.36 2.35 1.16; Ru 1.36 2.35 1.16; Ru 1.36 -2.35 1.16; Ru -1.36 -2.35 1.16; Ru 0.00 0.00 -3.10; Ru 2.70 1.56 -0.97; Ru -2.70 1.56 -0.97; Ru 0.00 -3.12 -0.97"}}}, "run_times": ["a perfect crystal, relaxed in r²SCAN in VASP, 3 runs (2 atoms): 57 to 216 s each on 32 vCPUs (AMD EPYC, Intel Xeon).", "a perfect crystal, relaxed in PBEsol in VASP, 2 runs (2 atoms): 61 to 92 s each on 32 vCPUs (AMD EPYC).", "a perfect crystal, relaxed in RPBE in VASP, 2 runs (2 atoms): 104 to 131 s each on 32 vCPUs (AMD EPYC).", "a perfect crystal, relaxed in r²SCAN+rVV10 in VASP, 2 runs (2 atoms): 146 to 169 s each on 32 vCPUs (AMD EPYC, Intel Xeon).", "a reference gas, relaxed in r²SCAN in VASP, with its vibrations (2 atoms): 197 s on 16 vCPUs (AMD EPYC).", "a reference gas, relaxed in PBEsol in VASP, with its vibrations (2 atoms): 195 s on 16 vCPUs (AMD EPYC).", "a reference gas, relaxed in RPBE in VASP, with its vibrations (2 atoms): 90 s on 16 vCPUs (AMD EPYC).", "a reference gas, relaxed in r²SCAN+rVV10 in VASP, with its vibrations (2 atoms): 550 s on 16 vCPUs (AMD EPYC).", "single points in r²SCAN and r²SCAN+rVV10 in VASP, with Bader charges by critic2, and r²SCAN's levels on the fine mesh, 6 runs (95 to 97 atoms): 4,371 to 14,961 s each on 32 vCPUs (AMD EPYC, Intel Xeon).", "a PBEsol single point in VASP, on the coarse mesh, 6 runs (95 to 97 atoms): 1,315 to 2,698 s each on 16 vCPUs (AMD EPYC, Intel Xeon).", "a RPBE single point in VASP, on the coarse mesh, 6 runs (95 to 97 atoms): 1,779 to 2,521 s each on 16 vCPUs (AMD EPYC, Intel Xeon).", "a search for forms and paths with the learned potential PET-OMat-S 1.0, which only proposes structures (97 atoms): 467 s on 8 vCPUs (AMD EPYC).", "a search for forms and paths with the learned potential PET-MAD-S 1.6, which only proposes structures (97 atoms): 724 s on 8 vCPUs (AMD EPYC).", "the choice of the next runs, with any further paths from the learned potential PET-OMat-S 1.0, 3 runs: 2 s each on 4 vCPUs (AMD EPYC, Intel Xeon).", "a r²SCAN single point in VASP, to screen a proposed structure, 11 runs (96 to 97 atoms): 921 to 1,432 s each on 16 vCPUs (AMD EPYC, Intel Xeon).", "a r²SCAN relaxation in VASP, with the guest's force constants, 4 runs (96 to 97 atoms): 2,541 to 3,185 s each on 32 vCPUs (AMD EPYC, Intel Xeon).", "a r²SCAN search for a saddle in VASP, with the guest's force constants and a descent to its ends, 2 runs (97 atoms): 4,077 to 7,461 s each on 32 vCPUs (AMD EPYC, Intel Xeon).", "PBEsol single points in VASP, with and without spin, 3 runs (96 to 97 atoms): 2,689 to 3,311 s each on 16 vCPUs (AMD EPYC).", "a search for single sites' forms with the learned potential PET-MAD-S 1.6, which only proposes structures (95 atoms): 190 s on 4 vCPUs (AMD EPYC).", "a search for single sites' forms with the learned potential PET-OMat-S 1.0, which only proposes structures (95 atoms): 109 s on 4 vCPUs (AMD EPYC).", "a r²SCAN relaxation in VASP (95 atoms): 1,667 s on 32 vCPUs (AMD EPYC).", "a search for the guest's forms at a vacancy with the learned potential PET-OMat-S 1.0, which only proposes structures (96 atoms): 197 s on 8 vCPUs (AMD EPYC).", "a search for the guest's forms at a vacancy with the learned potential PET-MAD-S 1.6, which only proposes structures (96 atoms): 333 s on 8 vCPUs (AMD EPYC)."]}